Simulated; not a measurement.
{"material": "P6₄22 TaSi₂(10-10) on C2/c Nb₂O₅(001)", "family": "metals on semiconductors and insulators", "design": {"substrate": "Nb2O5", "film": "TaSi2", "fit": 1}, "method": "One abrupt interface between two stoichiometric slabs in vacuum, at 0 K, with the film strained to the substrate. Indices are on the axes of each space group's standard setting. Each crystal was relaxed beforehand in r²SCAN+rVV10 in VASP. The learned potential PET-MAD ranked its faces and endings, and with D3 chose the arrangement, and but for magnetic metals and some other magnets set the film's thinning and inner displacements and each slab's far face, which DFT holds as they are. r²SCAN+rVV10 in our DFT code (PAW, 480 eV, dipole correction) relaxed up to 6 Å on each side of the interface, and the same atoms of each slab alone, for up to three pairs of endings. The values are those of the pair with the highest work of separation less the cost of its two cuts, which is the potential's less what the bare slabs gain in DFT. Band edges are those of the unstrained bulk crystals in HSE06, plus any spin–orbit shift from r²SCAN in VASP, lined up by the atoms' potentials in each slab's middle, and followed to the interface along any field there.", "check_against_measurements": {"summary": "The barriers were compared with published measurements on 249 pairs, whatever face was measured and with a pair's two barriers related by its measured gap, and were 0.45 eV off for electrons and 0.53 for holes (root mean square), with the largest misses on wide gaps. Their differences between two substrates under one metal beat predicting none, though for electrons only narrowly without the gaps of over 5 eV, but those between two metals on one substrate didn't: they were 0.44 eV off against 0.38, though 70% of those measured at 0.2 eV or more had the right sign. The works were compared with those of 62 pairs, mostly from liquid drops on ceramics or glass and then raised by 28% (the median by which the solid metals' calculated surface energies exceed their liquids' measured surface tensions), and were 0.76 J/m² too high on average, most of all on nitrides, SiC and diamond, and their differences were worse than predicting none (1.04 against 0.54 J/m²). The dipole is unchecked. Where two metals' barriers were calculated to differ by 0.65 eV or more, the measured difference was typically a third of that, so a ranking of metals is the calculation's, and may not hold in real contacts. The 25 electron barriers that were calculated at 0.6 eV or less, with 1.5 eV or more for holes, were 0.5 eV too low on average. About a fifth of the library was added after this comparison: most of its magnets, ordered alloys and semimetals, every crystal of over 24 atoms, and those with Pr, Nd or a noble gas. Eleven electron barriers with those metals, seven of them Cr's, were then 0.77 eV off, or 0.43 without Cr on BN, which was 2.2 eV too low. Three more were stopped unfinished.", "properties": {"electron barrier": {"bar": "missed, with an error in a change of substrate of 0.63 eV, against a bar of 0.40 and 1.31 for predicting no change", "least_change_taken_as_resolved": "0.65 eV"}, "hole barrier": {"bar": "missed, with an error in a change of substrate of 0.80 eV, against a bar of 0.40 and 1.71 for predicting no change", "least_change_taken_as_resolved": "0.8 eV"}}, "failed": {"a barrier's change between two metals on one substrate": "an error of 0.44 eV, against a bar of 0.40 and 0.38 for predicting no change", "work of separation": "an error in a change of 1.04 J/m², against a bar of 0.45 and 0.54 for predicting no change"}}, "known_limit": "Against measurements of liquid metals on crystals with a gap, this method's works of separation did worse than predicting no change. They are those of ideal, clean faces, and can be many times the measured ones, above all on diamond, SiC and nitrides. Our DFT code often warns that a k-mesh, which is shifted off Γ, lacks the crystal's symmetry. For 107 bulk crystals with that warning, the HSE06 gaps were within 0.1 eV of VASP's. Its effect on the slabs is untested.", "warnings": ["Nothing tests how far the two crystals would react in time, or whether this interface could be grown. Other faces, endings or oxygen contents can give very different values."], "caution": "Some of these results are doubtful; see the notes after them.", "substrate": {"formula": "Nb2O5", "space_group": "C2/c", "lattice_lengths_A": [12.77, 4.868, 5.545], "face": "(001)", "cells_in_the_ending": 1, "outer_planes_before_relaxing": "O, O at 0.9 Å, Nb₂O at 1.5 Å, O at 2.2 Å", "on_the_relaxed_bare_face": "each element's outermost atom lies at a depth of 0.0 Å for O and 1.4 Å for Nb", "hse06_gap_eV": 4.11, "r2scan_rvv10_gap_without_spin_orbit_coupling_eV": 3.09, "spin_orbit_coupling_included": true, "bare_ionisation_energy_eV": 8.95, "bare_electron_affinity_eV": 4.84}, "film": {"formula": "TaSi2", "space_group": "P6_422", "lattice_lengths_A": [4.767, 4.767, 6.553], "face": "(10-10)", "cells_in_the_ending": 1, "outer_planes_before_relaxing": "Ta, Si₂ at 0.7 Å, Si at 1.3 Å, Ta₂ at 2.1 Å", "on_the_relaxed_bare_face": "each element's outermost atom lies at a depth of 0.0 Å for Ta and 0.3 Å for Si", "note": "The lattice lengths are the unstrained crystal's, and the bare levels the strained film's.", "bare_work_function_eV": 3.85}, "fit": "2 cells of TaSi₂(10-10) on 2 of Nb₂O₅(001), with [1-210] along [010], in 62.2 Å² and 152 atoms; the film is strained by +2.1% and −2.6% in the plane and +0.5% along its normal", "values": {"electron_barrier_eV": 0.27, "hole_barrier_eV": 3.84, "work_of_separation_J_per_m2": 1.84, "shortest_distance_across_A": 1.74, "interface_dipole_eV": -1.27}, "standard_errors": {"electron_barrier_eV": 0.2, "hole_barrier_eV": 0.2, "interface_dipole_eV": 0.2}, "definitions": {"electron_barrier_eV": "The substrate's conduction edge less the Fermi level.", "hole_barrier_eV": "The Fermi level less the substrate's valence edge.", "work_of_separation_J_per_m2": "The energy to part the interface into two relaxed slabs, with the film still strained.", "shortest_distance_across_A": "The shortest distance between an atom of the substrate and one of the film.", "interface_dipole_eV": "How far joining raises the film's levels against the substrate's, from where a common vacuum level puts them.", "standard_errors": "Rough allowances for tied endings, a field in a slab, charge in r²SCAN's bands or a semimetal's gap on the k-mesh. They aren't statistical, and leave out the method's own error."}, "search": ["the learned potential PET-MAD, with D3's dispersion, relaxed 32 placings of 2 pairs of endings, and has a work of separation of 2.12 J/m² for this one", "Nb₂O₅ ends, before relaxing and in one cell of its face, in O, O at 0.9 Å, Nb₂O at 1.5 Å, O at 2.2 Å", "TaSi₂ ends, before relaxing and in one cell of its face, in Ta, Si₂ at 0.7 Å, Si at 1.3 Å, Ta₂ at 2.1 Å", "TaSi₂ is chiral, and the search may have laid it in either hand"], "other_endings": ["in the same DFT with TaSi₂ ending in Si₂, Si at 0.7 Å, Ta₂ at 1.4 Å, Si at 2.2 Å, which ranks 0.67 J/m² behind: electron barrier 0.27 eV, hole barrier 3.83 eV, dipole −0.60 eV and work of separation 1.17 J/m², with a bare work function of 4.52 eV for TaSi₂ and Si–O nearest across (its joined cell's furthest atom, of Si, moved 0.64 Å; less sure, for charge in r²SCAN's own bands)"], "bonding": "shortest distance across 1.74 Å (Si–O, the film's atom first); contacts within 1.17 times their covalent radii and 0.7 Å of both atoms' shortest: Si–O 1.6 per nm² at 1.74 Å, Ta–O 6.4 per nm² at 2.02–2.23 Å, Si–Nb 3.2 per nm² at 2.90–3.09 Å", "structure": {"cell_A": [[4.868, 0.0, 0.0], [0.0, 12.77, 0.0], [0.0, 0.0, 44.8]], "symbols": "O O Nb O Nb O O O O Nb O Nb O O O O Nb O Nb O O O O Nb O Nb O O O O Nb O Nb O O O O Nb O Nb O O O O Nb O Nb O O O O Nb O Nb O O O O Nb O Nb O O O O Nb O Nb O O O O Nb O Nb O O O O Nb O Nb O O O O Nb O Nb O O O O Nb O Nb O O Si Si Si Ta Ta Si Si Si Ta Si Si Si Ta Ta Si Si Si Ta Si Si Si Ta Ta Si Si Si Ta Si Si Si Ta Ta Si Si Si Ta Si Si Si Ta Ta Si Si Si Ta Si Si Si Ta Ta Si Si Si Ta", "substrate_atoms": 98, "positions_from_the_learned_potential_A": [[4.67, 0.32, 6.61], [2.28, 1.42, 7.56], [3.74, 0.07, 8.01], [0.84, 4.54, 7.76], [1.22, 2.75, 8.35], [4.51, 1.91, 8.91], [2.74, 5.8, 9.32], [2.13, 3.0, 9.86], [2.75, 0.4, 10.26], [3.68, 5.74, 10.88], [4.37, 3.96, 10.85], [3.68, 2.14, 10.94], [0.35, 1.17, 11.57], [2.15, 5.05, 12.08], [2.71, 2.17, 12.44], [4.52, 6.04, 12.95], [1.18, 5.02, 13.6], [0.49, 3.24, 13.6], [1.18, 1.46, 13.61], [4.52, 0.44, 14.25], [2.71, 4.31, 14.76], [2.16, 1.45, 15.12], [0.35, 5.32, 15.63], [3.69, 4.3, 16.28], [4.38, 2.52, 16.28], [3.69, 0.74, 16.28], [2.79, 6.1, 16.93], [2.16, 3.59, 17.44], [2.71, 0.73, 17.79], [4.52, 4.6, 18.3], [1.18, 3.58, 18.95], [0.49, 1.8, 18.96], [1.18, 0.02, 18.96], [2.08, 5.38, 19.61], [2.72, 2.88, 20.23], [2.14, 0.07, 20.51], [0.38, 3.87, 21.08], [3.72, 2.89, 21.69], [4.41, 1.11, 21.72], [1.32, 5.77, 21.52], [2.87, 4.73, 22.38], [2.47, 2.21, 23.19], [0.41, 5.79, 23.15], [4.79, 3.34, 24.07], [1.41, 2.38, 24.63], [0.64, 0.59, 24.59], [3.77, 5.24, 24.15], [2.46, 4.09, 25.18], [4.66, 5.57, 25.89], [2.24, 6.71, 6.61], [4.71, 7.81, 7.56], [1.3, 6.46, 8.01], [3.27, 10.93, 7.76], [3.66, 9.13, 8.35], [2.08, 8.3, 8.91], [0.31, 12.18, 9.32], [4.56, 9.39, 9.86], [0.32, 6.79, 10.26], [1.25, 12.12, 10.88], [1.93, 10.35, 10.85], [1.25, 8.52, 10.94], [2.78, 7.55, 11.57], [4.59, 11.44, 12.08], [0.28, 8.55, 12.44], [2.08, 12.43, 12.95], [3.61, 11.41, 13.6], [2.92, 9.63, 13.6], [3.61, 7.84, 13.61], [2.08, 6.82, 14.25], [0.28, 10.7, 14.76], [4.59, 7.83, 15.12], [2.79, 11.71, 15.63], [1.26, 10.69, 16.28], [1.95, 8.91, 16.28], [1.26, 7.12, 16.28], [0.35, 12.49, 16.93], [4.59, 9.98, 17.44], [0.28, 7.11, 17.79], [2.08, 10.99, 18.3], [3.61, 9.97, 18.95], [2.92, 8.19, 18.96], [3.61, 6.4, 18.96], [4.52, 11.77, 19.61], [0.23, 9.25, 20.14], [4.6, 6.37, 20.52], [2.74, 10.3, 21.02], [1.19, 9.31, 21.64], [1.97, 7.52, 21.64], [3.64, 12.13, 21.59], [0.31, 11.11, 22.35], [4.64, 8.56, 22.91], [2.66, 12.14, 23.13], [2.02, 9.62, 23.64], [3.46, 8.74, 24.29], [2.92, 6.9, 24.35], [1.11, 11.57, 24.25], [4.61, 10.24, 25.02], [2.26, 11.33, 25.65], [2.12, 8.51, 38.19], [0.07, 5.94, 38.18], [3.53, 4.03, 37.77], [4.68, 8.27, 37.0], [2.37, 6.17, 37.01], [1.1, 4.03, 36.42], [4.82, 6.17, 35.58], [2.23, 8.28, 35.58], [3.53, 4.03, 34.96], [4.8, 8.31, 34.3], [2.26, 6.14, 34.3], [1.09, 4.03, 33.67], [2.31, 8.3, 32.91], [4.74, 6.15, 32.91], [3.52, 4.04, 32.21], [2.38, 6.17, 31.49], [4.69, 8.29, 31.51], [1.09, 4.03, 30.9], [2.38, 8.29, 30.14], [4.72, 6.17, 30.22], [3.51, 4.03, 29.67], [4.79, 8.3, 28.82], [2.38, 6.13, 28.74], [1.1, 3.96, 28.1], [4.85, 6.13, 27.49], [2.56, 8.25, 27.25], [3.47, 4.04, 26.99], [2.12, 2.12, 38.19], [0.07, 12.32, 38.18], [3.53, 10.41, 37.77], [4.68, 1.89, 37.0], [2.37, 12.56, 37.01], [1.1, 10.42, 36.42], [4.82, 12.55, 35.58], [2.23, 1.9, 35.58], [3.53, 10.42, 34.96], [4.8, 1.92, 34.3], [2.26, 12.53, 34.3], [1.09, 10.42, 33.67], [2.31, 1.91, 32.91], [4.74, 12.54, 32.91], [3.54, 10.41, 32.19], [2.37, 12.54, 31.52], [4.66, 1.91, 31.51], [1.11, 10.4, 30.88], [2.32, 1.91, 30.2], [4.69, 12.54, 30.21], [3.56, 10.41, 29.59], [4.65, 1.94, 28.8], [2.31, 12.54, 28.85], [1.16, 10.39, 28.08], [4.76, 12.56, 27.56], [2.25, 1.79, 27.3], [3.58, 10.48, 26.83]], "relaxed_positions_A": [[4.67, 0.32, 6.61], [2.28, 1.42, 7.56], [3.74, 0.07, 8.01], [0.84, 4.54, 7.76], [1.22, 2.75, 8.35], [4.51, 1.91, 8.91], [2.74, 5.8, 9.32], [2.13, 3.0, 9.86], [2.75, 0.4, 10.26], [3.68, 5.74, 10.88], [4.37, 3.96, 10.85], [3.68, 2.14, 10.94], [0.35, 1.17, 11.57], [2.15, 5.05, 12.08], [2.71, 2.17, 12.44], [4.52, 6.04, 12.95], [1.18, 5.02, 13.6], [0.49, 3.24, 13.6], [1.18, 1.46, 13.61], [4.52, 0.44, 14.25], [2.71, 4.31, 14.76], [2.16, 1.45, 15.12], [0.35, 5.32, 15.63], [3.69, 4.3, 16.28], [4.38, 2.52, 16.28], [3.69, 0.74, 16.28], [2.79, 6.1, 16.93], [2.16, 3.59, 17.44], [2.71, 0.73, 17.79], [4.52, 4.6, 18.3], [1.18, 3.58, 18.95], [0.49, 1.8, 18.96], [1.18, 0.02, 18.96], [2.08, 5.38, 19.61], [2.71, 2.89, 20.21], [2.15, 0.06, 20.48], [0.38, 3.88, 21.04], [3.74, 2.86, 21.68], [4.42, 1.09, 21.65], [1.35, 5.74, 21.54], [2.86, 4.72, 22.34], [2.47, 2.19, 23.1], [0.38, 5.81, 23.13], [4.78, 3.32, 23.91], [1.38, 2.37, 24.55], [0.63, 0.59, 24.53], [3.76, 5.22, 24.16], [2.46, 4.03, 25.14], [4.66, 5.51, 25.86], [2.24, 6.71, 6.61], [4.71, 7.81, 7.56], [1.3, 6.46, 8.01], [3.27, 10.93, 7.76], [3.66, 9.13, 8.35], [2.08, 8.3, 8.91], [0.31, 12.18, 9.32], [4.56, 9.39, 9.86], [0.32, 6.79, 10.26], [1.25, 12.12, 10.88], [1.93, 10.35, 10.85], [1.25, 8.52, 10.94], [2.78, 7.55, 11.57], [4.59, 11.44, 12.08], [0.28, 8.55, 12.44], [2.08, 12.43, 12.95], [3.61, 11.41, 13.6], [2.92, 9.63, 13.6], [3.61, 7.84, 13.61], [2.08, 6.82, 14.25], [0.28, 10.7, 14.76], [4.59, 7.83, 15.12], [2.79, 11.71, 15.63], [1.26, 10.69, 16.28], [1.95, 8.91, 16.28], [1.26, 7.12, 16.28], [0.35, 12.49, 16.93], [4.59, 9.98, 17.44], [0.28, 7.11, 17.79], [2.08, 10.99, 18.3], [3.61, 9.97, 18.95], [2.92, 8.19, 18.96], [3.61, 6.4, 18.96], [4.52, 11.77, 19.61], [0.23, 9.26, 20.12], [4.62, 6.38, 20.47], [2.74, 10.31, 20.99], [1.2, 9.28, 21.63], [1.99, 7.52, 21.61], [3.65, 12.09, 21.62], [0.31, 11.1, 22.34], [4.64, 8.55, 22.86], [2.66, 12.14, 23.14], [2.03, 9.62, 23.6], [3.48, 8.72, 24.26], [2.91, 6.88, 24.33], [1.11, 11.53, 24.3], [4.61, 10.18, 25.0], [2.26, 11.29, 25.67], [2.09, 8.48, 38.24], [0.04, 5.9, 38.23], [3.5, 4.0, 37.82], [4.66, 8.24, 37.06], [2.35, 6.14, 37.06], [1.07, 4.0, 36.47], [4.8, 6.13, 35.63], [2.2, 8.25, 35.63], [3.5, 4.0, 35.01], [4.77, 8.27, 34.35], [2.23, 6.11, 34.36], [1.07, 4.0, 33.73], [2.29, 8.26, 32.96], [4.72, 6.12, 32.96], [3.49, 4.0, 32.23], [2.37, 6.14, 31.51], [4.66, 8.26, 31.54], [1.05, 4.01, 30.93], [2.37, 8.27, 30.18], [4.65, 6.13, 30.25], [3.47, 4.0, 29.69], [4.74, 8.27, 28.85], [2.36, 6.11, 28.75], [1.03, 3.96, 28.13], [4.8, 6.11, 27.48], [2.67, 8.12, 27.18], [3.41, 4.05, 26.99], [2.09, 2.09, 38.24], [0.04, 12.29, 38.23], [3.5, 10.38, 37.82], [4.66, 1.86, 37.06], [2.35, 12.52, 37.06], [1.07, 10.38, 36.47], [4.8, 12.52, 35.63], [2.2, 1.86, 35.63], [3.5, 10.38, 35.01], [4.77, 1.89, 34.35], [2.23, 12.49, 34.36], [1.07, 10.39, 33.73], [2.29, 1.88, 32.96], [4.72, 12.51, 32.96], [3.51, 10.39, 32.21], [2.36, 12.52, 31.52], [4.61, 1.87, 31.51], [1.09, 10.38, 30.9], [2.29, 1.88, 30.22], [4.67, 12.51, 30.22], [3.54, 10.39, 29.64], [4.59, 1.88, 28.79], [2.31, 12.51, 28.85], [1.19, 10.33, 28.08], [4.76, 12.48, 27.53], [2.26, 1.8, 27.25], [3.61, 10.38, 26.86]], "largest_force_eV_per_A": 0.073}, "notes_on_the_results": {"warnings": ["The Fermi level has reached r²SCAN's own conduction band, whose carriers hold it back, so the barriers are less sure. The edges are read just behind the relaxed atoms."]}, "run_times": ["structure search with the learned potential PET-MAD and D3 (152 atoms): 491 s on 16 vCPUs (AMD EPYC).", "r²SCAN+rVV10 potentials and edges of a bulk crystal in our DFT code (14 atoms): 8 s on 16 vCPUs (Intel Xeon).", "HSE06 band edges of a bulk crystal in our DFT code (14 atoms): 19 s on 16 vCPUs (Intel Xeon).", "r²SCAN+rVV10 relaxation of a slab in our DFT code, 5 runs (54 to 152 atoms): 59 to 613 s each on 16 vCPUs (AMD EPYC, Intel Xeon).", "r²SCAN+rVV10 single point of a slab in our DFT code, 2 runs (152 atoms): 240 to 257 s each on 60 vCPUs (Intel Xeon).", "r²SCAN+rVV10 single point of a slab in our DFT code, 3 runs (54 to 98 atoms): 43 to 132 s each on 16 vCPUs (AMD EPYC)."]}